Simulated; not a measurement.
{"formula": "CaAg2F12", "space_group": "P-4m2", "property": "orbital make-up of the electronic states", "method": {"name": "r²SCAN+rVV10, with Löwdin's projections of the states", "program": "our DFT code", "known_error": "In our tests on 61 crystals, our DFT code and VASP agreed within 0.05 eV on a centre and 1 point on a share nine times in ten, but another choice of orbitals often changes a share by 10 to 60% of itself, and typically moves a centre by 0.1 eV, or by 0.3 for an early metal's d and 0.7 for a metal's p."}, "notes": ["Our DFT code projects the states on free atoms' orbitals, made orthogonal by Löwdin's method, and our own script averages over energy, so counts and shares are approximate.", "A shell's centre is the mean energy of the middle 80% of its filled states, over all its element's atoms, and its marks are the means around their 10% and 90% points. Its count includes its share of the bonds, so a formally empty shell has one too.", "What a shell has below the lowest energy that is counted, as in the 2s bands of N, O and F, is left out, so its count can be short.", "Energies are from the valence-band top, and states are counted down to −12 eV. A shell may have gaps between its marks, so its centre is a mean and needn't be a level. Weight in a distant band can pull a mark far out, and the centre too.", "The shares of the highest filled and the lowest empty state are means over any states that are degenerate with them. Those within 0.3 eV can differ, since a flatter band nearby can outweigh that state.", "The rest of the states lies in shells that aren't named, such as most elements' outer s, or in no orbital, as between the atoms. Most metals' empty p shells aren't projected on, so their neighbours' counts and shares take in part of that weight.", "The empty d shell of Ca is projected on for the shares, and not for the counts.", "The d shell of Ca is wide enough to take in part of the neighbours' states, so its weight in the filled states can be too high.", "The remaining notes are on the crystal's structure and ground state.", "In our tests on oxides and fluorides of Cu or Ag that is beyond divalent, the gap in r²SCAN+rVV10 was typically 45 to 65% narrower than HSE06's, which may itself be too wide."], "structure": {"cell": {"a": 5.955, "c": 6.345}, "sites": [["Ag", "2g", 0, 0.5, 0.242], ["Ca", "1a", 0, 0, 0], ["F", "2g", 0, 0.5, 0.5366], ["F", "2g", 0, 0.5, 0.9432], ["F", "8l", 0.2092, 0.2594, 0.2301]], "relaxed_in": "r²SCAN+rVV10", "starting_structure": "a guess, made by putting other elements into another crystal's structure, and relaxing or resizing it with learned potentials"}, "values": {"filled_shells": {"Ag 4d": {"electrons_per_atom": 8.3, "centre_eV": -5.42, "lower_mark_eV": -6.5, "upper_mark_eV": -1.4}, "F 2p": {"electrons_per_atom": 5.5, "centre_eV": -1.69, "lower_mark_eV": -4.5, "upper_mark_eV": -0.4}}, "shares_within_0.3_eV_of_the_valence_band_top_percent": {"F 2p": 89, "Ag 4d": 10, "the rest": 1}, "shares_within_0.3_eV_of_the_conduction_band_bottom_percent": {"F 2p": 61, "Ag 4d": 35, "Ca 3d": 1, "the rest": 3}, "shares_of_the_highest_filled_state_percent": {"F 2p": 85, "Ag 4d": 14, "the rest": 1}, "shares_of_the_lowest_empty_state_percent": {"F 2p": 58, "Ag 4d": 38, "Ca 3d": 1, "the rest": 4}}, "ground_state": {"method": "r²SCAN+rVV10", "program": "our DFT code", "energy_above_hull_meV_per_atom": 55, "magnetic_order": "none"}, "run_times": {"this_property": ["Our DFT code, r²SCAN+rVV10 single point with density of states, 2 runs (15 atoms, 100 k-points, 900-point k-mesh for the density of states): 23 to 28 s each on 16 vCPUs (AMD EPYC).", "Of these, the runs added for the analysis of the shells (methods run: r²SCAN+rVV10) used 6.1 vCPU-minutes.", "Of these, the runs added for the analysis of the band edges (methods run: r²SCAN+rVV10) used 7.5 vCPU-minutes.", "A calculation may also rest on runs that weren't added for it."]}}